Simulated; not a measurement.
{"material": "P6₃mc GaN(0001)A on Pnma Li₃PO₄(101)", "family": "junctions of semiconductors and insulators", "design": {"substrate": "Li3PO4", "film": "GaN", "fit": 1}, "method": "One abrupt interface between two stoichiometric slabs in vacuum, at 0 K, with the film strained to the substrate. Indices are on the axes of each space group's standard setting. Each crystal was relaxed beforehand in r²SCAN+rVV10 in VASP. The learned potential PET-MAD ranked its faces and endings, and with D3 chose the arrangement, and but for magnetic metals and some other magnets set the film's thinning and inner displacements and each slab's far face, which DFT holds as they are. r²SCAN+rVV10 in our DFT code (PAW, 480 eV, dipole correction) relaxed up to 6 Å on each side of the interface, and the same atoms of each slab alone, for up to three pairs of endings. The values are those of the pair with the highest work of separation less the cost of its two cuts, which is the potential's less what the bare slabs gain in DFT. Band edges are those of the unstrained bulk crystals in HSE06, plus any spin–orbit shift from r²SCAN in VASP, lined up by the atoms' potentials in each slab's middle, and followed to the interface along any field there.", "check_against_measurements": {"summary": "The valence offsets were compared with published measurements on 103 pairs, whatever face was measured, and the conduction offsets on 40, many of them derived from measured gaps. They were 0.91 and 0.93 eV off (root mean square). Half of the valence offsets were within 0.38 eV, but 19 missed by over 1 eV, and the worst by 3.9 eV. Sorted afterwards, those with a face that is said to be made neutral by a partly filled plane, or with a warning of a field, did no better than predicting no change, and those with a gap of over 6 eV were about 1.2 eV off. The work and the dipole are unchecked. About a fifth of the library was added after this comparison: most of its magnets, ordered alloys and semimetals, every crystal of over 24 atoms, and those with Pr, Nd or a noble gas.", "properties": {"valence offset": {"bar": "missed, with a mean error in a change of 0.92 eV, against a bar of 0.35 and 1.76 for predicting no change", "least_change_taken_as_resolved": "0.95 eV"}, "conduction offset": {"bar": "missed, with a mean error in a change of 0.70 eV, against a bar of 0.35 and 1.42 for predicting no change", "least_change_taken_as_resolved": "0.95 eV"}}}, "warnings": ["Only those faces of Li₃PO₄ that have small cells were tried, so it may have one of lower energy.", "Nothing tests how far the two crystals would react in time, or whether this interface could be grown. Other faces, endings or oxygen contents can give very different values."], "caution": "Some of these results are doubtful; see the notes after them.", "substrate": {"formula": "Li3PO4", "space_group": "Pnma", "lattice_lengths_A": [10.405, 6.064, 4.876], "face": "(101)", "cells_in_the_ending": 1, "outer_planes_before_relaxing": "Li₂, O₂ at 0.3 Å, LiO at 0.8 Å, LiPO₂ at 1.3 Å (the cut goes through a plane of Li₄O₂, and leaves it partly filled, with Li₂)", "on_the_relaxed_bare_face": "each element's outermost atom lies at a depth of 0.0 Å for O, 0.2 Å for Li and 0.8 Å for P", "hse06_gap_eV": 7.96, "r2scan_rvv10_gap_without_spin_orbit_coupling_eV": 6.7, "spin_orbit_coupling_included": false, "bare_ionisation_energy_eV": 7.84, "bare_electron_affinity_eV": -0.12}, "film": {"formula": "GaN", "space_group": "P6_3mc", "lattice_lengths_A": [3.182, 3.182, 5.183], "face": "(0001)A", "cells_in_the_ending": 4, "outer_planes_before_relaxing": "Ga₃, N₄ at 0.6 Å, Ga₄ at 2.6 Å", "on_the_relaxed_bare_face": "each element's outermost atom lies at a depth of 0.0 Å for Ga and 0.3 Å for N", "note": "The lattice lengths are the unstrained crystal's, and the bare levels the strained film's.", "hse06_gap_eV": 3.2, "r2scan_rvv10_gap_without_spin_orbit_coupling_eV": 2.32, "spin_orbit_coupling_included": true, "bare_ionisation_energy_eV": 5.58, "bare_electron_affinity_eV": 2.38}, "fit": "8 cells of GaN(0001)A on 1 of Li₃PO₄(101), with [11-20] along [010], in 69.7 Å² and 272 atoms; the film is strained by +4.2% and −4.7% in the plane and +0.1% along its normal", "values": {"valence_offset_eV": 2.27, "conduction_offset_eV": -2.49, "work_of_separation_J_per_m2": 1.72, "shortest_distance_across_A": 1.88, "interface_dipole_eV": 0.0, "alignment": "straddling (type I), with the lower conduction edge in GaN and the higher valence edge in GaN"}, "standard_errors": {"valence_offset_eV": 0.07, "conduction_offset_eV": 0.07, "interface_dipole_eV": 0.07}, "definitions": {"valence_offset_eV": "The film's valence edge less the substrate's.", "conduction_offset_eV": "The film's conduction edge less the substrate's.", "work_of_separation_J_per_m2": "The energy to part the interface into two relaxed slabs, with the film still strained.", "shortest_distance_across_A": "The shortest distance between an atom of the substrate and one of the film.", "interface_dipole_eV": "How far joining raises the film's levels against the substrate's, from where a common vacuum level puts them.", "standard_errors": "Rough allowances for tied endings, a field in a slab, charge in r²SCAN's bands or a semimetal's gap on the k-mesh. They aren't statistical, and leave out the method's own error."}, "search": ["the learned potential PET-MAD, with D3's dispersion, relaxed 32 placings of 2 pairs of endings, and has a work of separation of 1.79 J/m² for this one", "Li₃PO₄ ends, before relaxing and in one cell of its face, in Li₂, O₂ at 0.3 Å, LiO at 0.8 Å, LiPO₂ at 1.3 Å (the cut goes through a plane of Li₄O₂, and leaves it partly filled, with Li₂)", "GaN(0001)A is made neutral by a partly filled outer plane, and ends, before relaxing and in 4 cells of its face, in Ga₃, N₄ at 0.6 Å, Ga₄ at 2.6 Å"], "other_endings": ["in the same DFT with GaN ending in N, Ga₄ at 2.0 Å, N₄ at 2.6 Å, which ranks 0.05 J/m² behind: valence offset +2.19 eV, conduction offset −2.57 eV, dipole +1.90 eV and work of separation 1.33 J/m², with a bare ionisation energy of 7.55 eV for GaN and N–Li nearest across (its joined cell's furthest atom, of N, moved 2.03 Å; less sure, for states deep in a bare slab's gap, a rearranged joined cell and a rearranged bare slab)"], "bonding": "shortest distance across 1.88 Å (N–Li, the film's atom first); contacts within 1.17 times their covalent radii and 0.7 Å of both atoms' shortest: N–Li 8.6 per nm² at 1.88–2.05 Å, Ga–O 4.3 per nm² at 1.92–2.06 Å, Ga–Li 1.4 per nm² at 2.71 Å", "structure": {"cell_A": [[6.064, 0.0, 0.0], [0.0, 11.491, 0.0], [0.0, 0.0, 56.0]], "symbols": "Li Li O O Li O P O Li O Li Li O O P O O P O O Li Li O Li O P O Li O O Li Li Li Li O O Li O P O Li O Li Li O O P O O P O O Li Li O Li O P O Li O O Li Li Li Li O O Li O P O Li O Li Li O O P O O P O O Li Li O Li O P O Li O O Li Li Li Li O O Li O P O Li O Li Li O O P O O P O O Li Li O Li O P O Li O O Li Li Ga N N N N Ga Ga Ga Ga N N N N Ga Ga Ga Ga N N N N Ga Ga Ga Ga N N N N Ga Ga Ga Ga N N N N Ga Ga Ga Ga N N N N Ga Ga Ga Ga N N N N Ga Ga Ga Ga N N N N Ga Ga Ga Ga N N N N Ga Ga Ga Ga N N N N Ga Ga Ga Ga N N N N Ga Ga Ga Ga N N N N Ga Ga Ga Ga N N N N Ga Ga Ga Ga N N N N Ga Ga Ga Ga N N N N Ga Ga Ga Ga N N N N Ga Ga Ga Ga N N N N Ga Ga Ga Ga N N N N Ga Ga Ga", "substrate_atoms": 128, "positions_from_the_learned_potential_A": [[1.07, 6.68, 7.37], [0.06, 11.14, 7.6], [5.95, 5.17, 7.24], [3.32, 5.08, 7.13], [1.61, 4.28, 7.38], [1.44, 10.07, 7.76], [4.6, 4.74, 7.88], [4.65, 3.21, 8.17], [4.41, 8.63, 8.12], [4.5, 10.52, 8.16], [5.95, 2.37, 9.06], [3.2, 2.22, 8.71], [0.17, 7.98, 8.48], [2.63, 7.9, 8.39], [1.45, 8.86, 8.66], [1.59, 3.15, 8.9], [4.54, 5.44, 9.29], [4.52, 11.19, 9.53], [5.83, 0.56, 9.58], [3.32, 0.65, 9.73], [6.0, 6.49, 9.74], [3.03, 6.47, 9.63], [1.52, 9.35, 10.14], [1.56, 11.27, 10.02], [1.5, 5.36, 10.17], [1.54, 3.83, 10.3], [4.54, 10.15, 10.66], [4.54, 4.23, 10.72], [0.25, 3.31, 10.98], [2.78, 3.37, 11.1], [6.06, 9.07, 11.19], [3.03, 9.07, 11.2], [6.06, 1.44, 11.47], [3.03, 1.49, 11.47], [5.82, 7.21, 11.53], [3.29, 7.21, 11.51], [1.53, 6.46, 11.86], [1.51, 0.45, 11.98], [4.55, 6.75, 12.28], [4.55, 5.22, 12.44], [4.55, 10.73, 12.54], [4.55, 1.15, 12.56], [0.01, 4.14, 12.89], [3.02, 4.14, 12.89], [0.26, 9.96, 12.91], [2.78, 9.96, 12.91], [1.52, 10.84, 13.06], [1.52, 5.22, 13.35], [4.55, 7.42, 13.68], [4.55, 1.8, 13.96], [5.81, 2.67, 14.11], [3.29, 2.67, 14.11], [6.06, 8.5, 14.13], [3.04, 8.5, 14.13], [1.52, 11.48, 14.46], [1.52, 1.91, 14.48], [1.52, 7.41, 14.58], [1.52, 5.88, 14.74], [4.55, 0.69, 15.04], [4.55, 6.21, 15.16], [0.26, 5.43, 15.51], [2.78, 5.43, 15.51], [0.01, 11.14, 15.58], [3.02, 11.14, 15.58], [6.06, 3.56, 15.86], [3.04, 3.56, 15.86], [5.81, 9.27, 15.93], [3.29, 9.27, 15.93], [1.52, 8.49, 16.28], [1.52, 2.52, 16.4], [4.55, 8.82, 16.7], [4.55, 7.29, 16.86], [4.55, 1.31, 16.95], [4.55, 3.22, 16.98], [0.01, 6.21, 17.31], [3.02, 6.21, 17.31], [0.26, 0.54, 17.33], [2.78, 0.54, 17.33], [1.52, 1.42, 17.48], [1.52, 7.28, 17.76], [4.55, 9.49, 18.09], [4.55, 3.86, 18.38], [5.81, 4.74, 18.53], [3.29, 4.74, 18.53], [6.06, 10.57, 18.54], [3.04, 10.57, 18.54], [1.52, 2.06, 18.88], [1.52, 3.98, 18.9], [1.53, 9.47, 18.95], [1.54, 7.94, 19.15], [4.53, 2.77, 19.46], [4.56, 8.25, 19.54], [0.28, 7.49, 19.94], [2.8, 7.49, 19.93], [6.05, 1.77, 19.92], [3.02, 1.78, 19.97], [5.98, 5.62, 20.34], [2.98, 5.61, 20.33], [5.87, 11.36, 20.27], [3.36, 11.37, 20.32], [1.58, 10.64, 20.49], [1.44, 4.64, 20.94], [4.63, 10.92, 21.06], [4.64, 9.39, 21.31], [4.5, 3.41, 21.61], [4.42, 5.49, 21.61], [0.12, 8.31, 21.67], [3.11, 8.19, 21.81], [0.2, 2.56, 21.63], [2.72, 2.62, 21.69], [1.43, 3.45, 21.94], [1.64, 9.4, 21.81], [4.69, 0.12, 22.45], [4.24, 5.65, 23.14], [5.45, 6.48, 23.68], [2.95, 6.44, 23.47], [0.21, 1.05, 22.67], [3.13, 1.13, 22.68], [1.32, 3.89, 23.39], [1.17, 5.67, 23.63], [1.72, 0.08, 23.17], [1.79, 10.03, 23.2], [4.25, 4.22, 23.73], [4.81, 9.95, 23.42], [0.53, 9.51, 23.95], [3.08, 9.53, 23.81], [0.97, 3.67, 25.36], [3.76, 9.41, 25.66], [2.41, 2.57, 48.87], [3.94, 11.28, 46.8], [2.43, 2.66, 46.93], [0.91, 11.28, 46.8], [5.46, 2.66, 46.8], [0.89, 3.7, 46.34], [2.43, 0.78, 46.32], [3.97, 3.7, 46.35], [5.46, 0.82, 46.39], [0.92, 3.71, 44.34], [2.43, 0.85, 44.33], [3.93, 3.71, 44.34], [5.46, 0.84, 44.33], [3.95, 11.31, 43.75], [2.43, 2.7, 43.73], [0.91, 11.31, 43.76], [5.46, 2.69, 43.76], [3.94, 11.28, 41.78], [2.43, 2.67, 41.78], [0.91, 11.28, 41.78], [5.46, 2.67, 41.78], [0.91, 3.68, 41.13], [2.43, 0.81, 41.13], [3.94, 3.68, 41.13], [5.46, 0.81, 41.13], [0.91, 3.71, 39.18], [2.43, 0.84, 39.18], [3.94, 3.71, 39.18], [5.46, 0.84, 39.18], [3.94, 11.31, 38.54], [2.43, 2.69, 38.54], [0.91, 11.31, 38.54], [5.46, 2.69, 38.54], [3.94, 11.28, 36.59], [2.43, 2.67, 36.59], [0.91, 11.28, 36.59], [5.46, 2.67, 36.59], [0.91, 3.68, 35.94], [2.43, 0.81, 35.94], [3.94, 3.68, 35.94], [5.46, 0.81, 35.94], [0.91, 3.71, 33.99], [2.43, 0.84, 33.99], [3.94, 3.71, 33.99], [5.46, 0.84, 33.99], [3.94, 11.31, 33.35], [2.43, 2.69, 33.35], [0.91, 11.31, 33.35], [5.46, 2.69, 33.35], [3.94, 11.28, 31.4], [2.43, 2.67, 31.4], [0.91, 11.28, 31.4], [5.46, 2.67, 31.4], [0.91, 3.68, 30.76], [2.43, 0.81, 30.76], [3.94, 3.68, 30.76], [5.46, 0.81, 30.76], [0.93, 3.72, 28.8], [2.43, 0.85, 28.8], [3.95, 3.7, 28.81], [5.45, 0.85, 28.8], [3.94, 11.28, 28.18], [2.43, 2.73, 28.09], [0.91, 11.3, 28.27], [5.48, 2.74, 28.12], [3.95, 11.3, 26.21], [2.48, 2.67, 26.13], [0.9, 11.29, 26.28], [5.5, 2.7, 26.16], [2.44, 0.84, 25.9], [3.99, 3.72, 25.61], [5.43, 0.87, 25.98], [5.44, 8.32, 48.87], [0.91, 5.53, 46.8], [5.46, 8.41, 46.93], [3.94, 5.53, 46.8], [2.43, 8.41, 46.8], [3.92, 9.45, 46.34], [5.46, 6.53, 46.32], [0.93, 9.45, 46.35], [2.43, 6.56, 46.39], [3.95, 9.46, 44.34], [5.46, 6.6, 44.33], [0.9, 9.46, 44.34], [2.43, 6.59, 44.33], [0.92, 5.57, 43.75], [5.46, 8.44, 43.73], [3.94, 5.57, 43.76], [2.43, 8.44, 43.76], [0.91, 5.54, 41.78], [5.46, 8.41, 41.78], [3.94, 5.54, 41.78], [2.43, 8.41, 41.78], [3.94, 9.43, 41.13], [5.46, 6.56, 41.13], [0.91, 9.43, 41.13], [2.43, 6.56, 41.13], [3.94, 9.45, 39.18], [5.46, 6.58, 39.18], [0.91, 9.45, 39.18], [2.43, 6.58, 39.18], [0.91, 5.56, 38.54], [5.46, 8.44, 38.54], [3.94, 5.56, 38.54], [2.43, 8.44, 38.54], [0.91, 5.54, 36.59], [5.46, 8.41, 36.59], [3.94, 5.54, 36.59], [2.43, 8.41, 36.59], [3.94, 9.43, 35.94], [5.46, 6.56, 35.94], [0.91, 9.43, 35.94], [2.43, 6.56, 35.94], [3.94, 9.45, 33.99], [5.46, 6.58, 33.99], [0.91, 9.45, 33.99], [2.43, 6.58, 33.99], [0.91, 5.56, 33.35], [5.46, 8.44, 33.35], [3.94, 5.56, 33.35], [2.43, 8.44, 33.35], [0.91, 5.54, 31.4], [5.46, 8.41, 31.4], [3.94, 5.54, 31.4], [2.43, 8.41, 31.4], [3.94, 9.43, 30.76], [5.46, 6.56, 30.76], [0.91, 9.43, 30.76], [2.43, 6.56, 30.76], [3.92, 9.46, 28.84], [5.48, 6.57, 28.82], [0.88, 9.45, 28.83], [2.43, 6.57, 28.82], [0.93, 5.56, 28.07], [5.4, 8.42, 28.17], [3.96, 5.56, 28.22], [2.41, 8.43, 28.19], [0.95, 5.58, 26.09], [5.32, 8.4, 26.27], [3.97, 5.55, 26.26], [2.32, 8.4, 26.31], [5.5, 6.62, 25.73], [0.79, 9.36, 25.85], [2.47, 6.63, 25.81]], "relaxed_positions_A": [[1.07, 6.68, 7.37], [0.06, 11.14, 7.6], [5.95, 5.17, 7.24], [3.32, 5.08, 7.13], [1.61, 4.28, 7.38], [1.44, 10.07, 7.76], [4.6, 4.74, 7.88], [4.65, 3.21, 8.17], [4.41, 8.63, 8.12], [4.5, 10.52, 8.16], [5.95, 2.37, 9.06], [3.2, 2.22, 8.71], [0.17, 7.98, 8.48], [2.63, 7.9, 8.39], [1.45, 8.86, 8.66], [1.59, 3.15, 8.9], [4.54, 5.44, 9.29], [4.52, 11.19, 9.53], [5.83, 0.56, 9.58], [3.32, 0.65, 9.73], [6.0, 6.49, 9.74], [3.03, 6.47, 9.63], [1.52, 9.35, 10.14], [1.56, 11.27, 10.02], [1.5, 5.36, 10.17], [1.54, 3.83, 10.3], [4.54, 10.15, 10.66], [4.54, 4.23, 10.72], [0.25, 3.31, 10.98], [2.78, 3.37, 11.1], [6.06, 9.07, 11.19], [3.03, 9.07, 11.2], [6.06, 1.44, 11.47], [3.03, 1.49, 11.47], [5.82, 7.21, 11.53], [3.29, 7.21, 11.51], [1.53, 6.46, 11.86], [1.51, 0.45, 11.98], [4.55, 6.75, 12.28], [4.55, 5.22, 12.44], [4.55, 10.73, 12.54], [4.55, 1.15, 12.56], [0.01, 4.14, 12.89], [3.02, 4.14, 12.89], [0.26, 9.96, 12.91], [2.78, 9.96, 12.91], [1.52, 10.84, 13.06], [1.52, 5.22, 13.35], [4.55, 7.42, 13.68], [4.55, 1.8, 13.96], [5.81, 2.67, 14.11], [3.29, 2.67, 14.11], [6.06, 8.5, 14.13], [3.04, 8.5, 14.13], [1.52, 11.48, 14.46], [1.52, 1.91, 14.48], [1.52, 7.41, 14.58], [1.52, 5.88, 14.74], [4.55, 0.69, 15.04], [4.55, 6.21, 15.16], [0.26, 5.43, 15.51], [2.78, 5.43, 15.51], [0.01, 11.14, 15.58], [3.02, 11.14, 15.58], [6.06, 3.56, 15.86], [3.04, 3.56, 15.86], [5.81, 9.27, 15.93], [3.29, 9.27, 15.93], [1.52, 8.49, 16.28], [1.52, 2.52, 16.4], [4.55, 8.82, 16.7], [4.55, 7.29, 16.86], [4.55, 1.31, 16.95], [4.55, 3.22, 16.98], [0.01, 6.21, 17.31], [3.02, 6.21, 17.31], [0.26, 0.54, 17.33], [2.78, 0.54, 17.33], [1.52, 1.42, 17.48], [1.52, 7.28, 17.76], [4.55, 9.49, 18.09], [4.55, 3.86, 18.38], [5.81, 4.74, 18.53], [3.29, 4.74, 18.53], [6.06, 10.57, 18.54], [3.04, 10.57, 18.54], [1.52, 2.06, 18.88], [1.52, 3.98, 18.9], [1.53, 9.47, 18.95], [1.54, 7.94, 19.16], [4.53, 2.77, 19.45], [4.56, 8.27, 19.58], [0.28, 7.49, 19.95], [2.8, 7.49, 19.94], [6.04, 1.76, 19.94], [3.03, 1.78, 19.99], [5.98, 5.61, 20.35], [2.99, 5.61, 20.34], [5.88, 11.35, 20.28], [3.37, 11.36, 20.32], [1.58, 10.63, 20.51], [1.45, 4.63, 20.93], [4.63, 10.92, 21.08], [4.65, 9.39, 21.32], [4.5, 3.42, 21.69], [4.44, 5.49, 21.61], [0.11, 8.29, 21.72], [3.11, 8.17, 21.88], [0.2, 2.56, 21.64], [2.72, 2.61, 21.71], [1.43, 3.45, 21.95], [1.64, 9.38, 21.82], [4.68, 0.12, 22.46], [4.24, 5.66, 23.14], [5.45, 6.5, 23.68], [2.94, 6.45, 23.45], [0.23, 1.04, 22.67], [3.13, 1.13, 22.73], [1.33, 3.91, 23.39], [1.17, 5.69, 23.66], [1.72, 0.06, 23.17], [1.79, 10.01, 23.21], [4.24, 4.24, 23.73], [4.81, 9.99, 23.49], [0.53, 9.5, 23.96], [3.08, 9.52, 23.82], [0.96, 3.68, 25.37], [3.75, 9.42, 25.69], [2.4, 2.58, 48.89], [3.93, 11.29, 46.82], [2.42, 2.67, 46.95], [0.9, 11.29, 46.82], [5.45, 2.67, 46.82], [0.88, 3.71, 46.36], [2.42, 0.79, 46.34], [3.96, 3.71, 46.37], [5.45, 0.83, 46.41], [0.91, 3.72, 44.35], [2.42, 0.86, 44.35], [3.92, 3.72, 44.36], [5.45, 0.85, 44.35], [3.94, 11.32, 43.77], [2.42, 2.71, 43.75], [0.9, 11.32, 43.77], [5.45, 2.7, 43.78], [3.93, 11.29, 41.8], [2.42, 2.68, 41.8], [0.9, 11.29, 41.8], [5.45, 2.68, 41.8], [0.9, 3.69, 41.15], [2.42, 0.82, 41.15], [3.93, 3.69, 41.15], [5.45, 0.82, 41.15], [0.9, 3.72, 39.2], [2.42, 0.85, 39.2], [3.93, 3.72, 39.2], [5.45, 0.85, 39.2], [3.93, 11.32, 38.56], [2.42, 2.7, 38.56], [0.9, 11.32, 38.56], [5.45, 2.7, 38.56], [3.93, 11.29, 36.61], [2.42, 2.68, 36.61], [0.9, 11.29, 36.61], [5.45, 2.68, 36.61], [0.9, 3.69, 35.96], [2.42, 0.82, 35.96], [3.93, 3.69, 35.96], [5.45, 0.82, 35.96], [0.9, 3.72, 34.01], [2.42, 0.85, 34.01], [3.93, 3.72, 34.01], [5.45, 0.85, 34.01], [3.93, 11.32, 33.37], [2.42, 2.7, 33.37], [0.9, 11.32, 33.37], [5.45, 2.7, 33.37], [3.93, 11.29, 31.42], [2.42, 2.68, 31.42], [0.9, 11.29, 31.42], [5.45, 2.68, 31.42], [0.9, 3.69, 30.78], [2.42, 0.82, 30.78], [3.93, 3.69, 30.78], [5.45, 0.82, 30.78], [0.92, 3.74, 28.81], [2.42, 0.87, 28.81], [3.94, 3.72, 28.82], [5.44, 0.87, 28.81], [3.92, 11.29, 28.2], [2.42, 2.75, 28.11], [0.9, 11.31, 28.29], [5.47, 2.76, 28.14], [3.93, 11.31, 26.21], [2.47, 2.69, 26.15], [0.89, 11.31, 26.29], [5.49, 2.72, 26.18], [2.43, 0.85, 25.92], [3.98, 3.74, 25.63], [5.42, 0.89, 26.01], [5.43, 8.33, 48.89], [0.9, 5.54, 46.82], [5.45, 8.42, 46.95], [3.93, 5.54, 46.82], [2.42, 8.42, 46.82], [3.91, 9.46, 46.36], [5.45, 6.54, 46.34], [0.92, 9.46, 46.37], [2.42, 6.58, 46.41], [3.94, 9.47, 44.35], [5.45, 6.61, 44.35], [0.89, 9.47, 44.36], [2.42, 6.6, 44.35], [0.9, 5.58, 43.77], [5.45, 8.45, 43.75], [3.93, 5.58, 43.77], [2.42, 8.45, 43.78], [0.9, 5.55, 41.8], [5.45, 8.42, 41.8], [3.93, 5.55, 41.8], [2.42, 8.42, 41.8], [3.93, 9.44, 41.15], [5.45, 6.57, 41.15], [0.9, 9.44, 41.15], [2.42, 6.57, 41.15], [3.93, 9.46, 39.2], [5.45, 6.59, 39.2], [0.9, 9.46, 39.2], [2.42, 6.59, 39.2], [0.9, 5.57, 38.56], [5.45, 8.45, 38.56], [3.93, 5.57, 38.56], [2.42, 8.45, 38.56], [0.9, 5.55, 36.61], [5.45, 8.42, 36.61], [3.93, 5.55, 36.61], [2.42, 8.42, 36.61], [3.93, 9.44, 35.96], [5.45, 6.57, 35.96], [0.9, 9.44, 35.96], [2.42, 6.57, 35.96], [3.93, 9.46, 34.01], [5.45, 6.59, 34.01], [0.9, 9.46, 34.01], [2.42, 6.59, 34.01], [0.9, 5.57, 33.37], [5.45, 8.45, 33.37], [3.93, 5.57, 33.37], [2.42, 8.45, 33.37], [0.9, 5.55, 31.42], [5.45, 8.42, 31.42], [3.93, 5.55, 31.42], [2.42, 8.42, 31.42], [3.93, 9.44, 30.78], [5.45, 6.57, 30.78], [0.9, 9.44, 30.78], [2.42, 6.57, 30.78], [3.9, 9.47, 28.86], [5.47, 6.58, 28.83], [0.86, 9.46, 28.85], [2.42, 6.58, 28.84], [0.92, 5.57, 28.09], [5.39, 8.43, 28.19], [3.95, 5.58, 28.24], [2.4, 8.44, 28.22], [0.94, 5.6, 26.1], [5.32, 8.41, 26.28], [3.97, 5.57, 26.27], [2.3, 8.41, 26.33], [5.48, 6.63, 25.74], [0.78, 9.4, 25.87], [2.47, 6.64, 25.83]], "largest_force_eV_per_A": 0.037}, "notes_on_the_results": {"warnings": ["Li₃PO₄'s bare levels, and so the dipole, are those of its partly filled plane, and may be far from a real surface's. So may the line-up, where the crystals hardly bond.", "The slab of GaN carries a field, by which its levels are put 0.49 eV lower at the interface than in its middle. The values are less sure for that.", "Alone, the slab of GaN has states deep in its gap, as a face that isn't fully reconstructed does. Its bare levels, the dipole and the work may therefore be far from a real surface's, and so may the line-up where the crystals hardly bond.", "The joined cell has next to no gap in r²SCAN, so the offsets depend on how the states there are filled.", "The joined cell has rearranged, moving an atom of Li in Li₃PO₄ by 2.3 Å, and another search could end elsewhere.", "The crystals have begun to react or mix, and the values include that. These atoms have lost at least half of their shortest bonds to their own crystal, and are bonded to the other: 2 Li of Li₃PO₄ (from O to N).", "Alone, the slab of Li₃PO₄ has rearranged, moving an atom of Li by 1.2 Å. Its bare levels are that slab's, and the work is measured against it."]}, "run_times": ["structure search with the learned potential PET-MAD and D3 (272 atoms): 961 s on 16 vCPUs (AMD EPYC).", "r²SCAN+rVV10 potentials and edges of a bulk crystal in our DFT code, 2 runs (4 to 32 atoms): 6 to 7 s each on 16 vCPUs (AMD EPYC, Intel Xeon).", "HSE06 band edges of a bulk crystal in our DFT code (32 atoms): 6 s on 60 vCPUs (AMD EPYC).", "HSE06 band edges of a bulk crystal in our DFT code (4 atoms): 9 s on 16 vCPUs (Intel Xeon).", "r²SCAN+rVV10 relaxation of a slab in our DFT code, 5 runs (128 to 272 atoms): 113 to 1,691 s each on 16 vCPUs (Intel Xeon).", "r²SCAN+rVV10 single point of a slab in our DFT code, 5 runs (128 to 272 atoms): 56 to 589 s each on 16 vCPUs (Intel Xeon)."]}